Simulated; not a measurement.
{"material": "I4/mmm Pt₂Si(112) on P2₁/c LaVO₄(010)", "family": "metals on semiconductors and insulators", "design": {"substrate": "LaVO4", "film": "Pt2Si", "fit": 1}, "method": "One abrupt interface between two stoichiometric slabs in vacuum, at 0 K, with the film strained to the substrate. Indices are on the axes of each space group's standard setting. Each crystal was relaxed beforehand in r²SCAN+rVV10 in VASP. The learned potential PET-MAD ranked its faces and endings, and with D3 chose the arrangement, and but for magnetic metals and some other magnets set the film's thinning and inner displacements and each slab's far face, which DFT holds as they are. r²SCAN+rVV10 in our DFT code (PAW, 480 eV, dipole correction) relaxed up to 6 Å on each side of the interface, and the same atoms of each slab alone, for up to three pairs of endings. The values are those of the pair with the highest work of separation less the cost of its two cuts, which is the potential's less what the bare slabs gain in DFT. Band edges are those of the unstrained bulk crystals in HSE06, plus any spin–orbit shift from r²SCAN in VASP, lined up by the atoms' potentials in each slab's middle, and followed to the interface along any field there.", "check_against_measurements": {"summary": "The barriers were compared with published measurements on 249 pairs, whatever face was measured and with a pair's two barriers related by its measured gap, and were 0.45 eV off for electrons and 0.53 for holes (root mean square), with the largest misses on wide gaps. Their differences between two substrates under one metal beat predicting none, though for electrons only narrowly without the gaps of over 5 eV, but those between two metals on one substrate didn't: they were 0.44 eV off against 0.38, though 70% of those measured at 0.2 eV or more had the right sign. The works were compared with those of 62 pairs, mostly from liquid drops on ceramics or glass and then raised by 28% (the median by which the solid metals' calculated surface energies exceed their liquids' measured surface tensions), and were 0.76 J/m² too high on average, most of all on nitrides, SiC and diamond, and their differences were worse than predicting none (1.04 against 0.54 J/m²). The dipole is unchecked. Where two metals' barriers were calculated to differ by 0.65 eV or more, the measured difference was typically a third of that, so a ranking of metals is the calculation's, and may not hold in real contacts. The 25 electron barriers that were calculated at 0.6 eV or less, with 1.5 eV or more for holes, were 0.5 eV too low on average. About a fifth of the library was added after this comparison: most of its magnets, ordered alloys and semimetals, every crystal of over 24 atoms, and those with Pr, Nd or a noble gas. Eleven electron barriers with those metals, seven of them Cr's, were then 0.77 eV off, or 0.43 without Cr on BN, which was 2.2 eV too low. Three more were stopped unfinished.", "properties": {"electron barrier": {"bar": "missed, with an error in a change of substrate of 0.63 eV, against a bar of 0.40 and 1.31 for predicting no change", "least_change_taken_as_resolved": "0.65 eV"}, "hole barrier": {"bar": "missed, with an error in a change of substrate of 0.80 eV, against a bar of 0.40 and 1.71 for predicting no change", "least_change_taken_as_resolved": "0.8 eV"}}, "failed": {"a barrier's change between two metals on one substrate": "an error of 0.44 eV, against a bar of 0.40 and 0.38 for predicting no change", "work of separation": "an error in a change of 1.04 J/m², against a bar of 0.45 and 0.54 for predicting no change"}}, "known_limit": "Against measurements of liquid metals on crystals with a gap, this method's works of separation did worse than predicting no change. They are those of ideal, clean faces, and can be many times the measured ones, above all on diamond, SiC and nitrides.", "warnings": ["Nothing tests how far the two crystals would react in time, or whether this interface could be grown. Other faces, endings or oxygen contents can give very different values."], "caution": "Some of these results are doubtful; see the notes after them.", "substrate": {"formula": "LaVO4", "space_group": "P2_1/c", "lattice_lengths_A": [6.707, 7.258, 8.361], "face": "(010)", "cells_in_the_ending": 1, "outer_planes_before_relaxing": "O, O at 0.8 Å, LaVO at 1.2 Å, O at 1.6 Å (the cut goes through a plane of O₂, and leaves it partly filled, with O)", "on_the_relaxed_bare_face": "each element's outermost atom lies at a depth of 0.0 Å for O, 1.0 Å for V and 1.1 Å for La", "hse06_gap_eV": 5.12, "r2scan_rvv10_gap_without_spin_orbit_coupling_eV": 3.9, "spin_orbit_coupling_included": true, "bare_ionisation_energy_eV": 8.26, "bare_electron_affinity_eV": 3.14}, "film": {"formula": "Pt2Si", "space_group": "I4/mmm", "lattice_lengths_A": [3.938, 3.938, 5.954], "face": "(112)", "cells_in_the_ending": 1, "outer_planes_before_relaxing": "Pt₂Si, Pt₂Si at 2.0 Å", "on_the_relaxed_bare_face": "each element's outermost atom lies at a depth of 0.0 Å for Si and 0.1 Å for Pt", "note": "The lattice lengths are the unstrained crystal's, and the bare levels the strained film's.", "bare_work_function_eV": 5.3}, "fit": "2 cells of Pt₂Si(112) on 1 of LaVO₄(010), with [3-1-1] along [100], in 45.5 Å² and 96 atoms; the film is strained by +3.5% and −3.2% in the plane and −0.2% along its normal", "values": {"electron_barrier_eV": 1.33, "hole_barrier_eV": 3.78, "work_of_separation_J_per_m2": 0.94, "shortest_distance_across_A": 1.69, "interface_dipole_eV": 0.83}, "standard_errors": {}, "definitions": {"electron_barrier_eV": "The substrate's conduction edge less the Fermi level.", "hole_barrier_eV": "The Fermi level less the substrate's valence edge.", "work_of_separation_J_per_m2": "The energy to part the interface into two relaxed slabs, with the film still strained.", "shortest_distance_across_A": "The shortest distance between an atom of the substrate and one of the film.", "interface_dipole_eV": "How far joining raises the film's levels against the substrate's, from where a common vacuum level puts them."}, "search": ["the learned potential PET-MAD, with D3's dispersion, relaxed 32 placings, and has a work of separation of 1.00 J/m² for this one", "LaVO₄ ends, before relaxing and in one cell of its face, in O, O at 0.8 Å, LaVO at 1.2 Å, O at 1.6 Å (the cut goes through a plane of O₂, and leaves it partly filled, with O)", "Pt₂Si ends, before relaxing and in one cell of its face, in Pt₂Si, Pt₂Si at 2.0 Å"], "other_endings": [], "bonding": "shortest distance across 1.69 Å (Si–O, the film's atom first); contacts within 1.17 times their covalent radii and 0.7 Å of both atoms' shortest: Si–O 4.4 per nm² at 1.69–1.74 Å, Pt–V 4.4 per nm² at 2.81–2.83 Å, Pt–La 4.4 per nm² at 3.52–3.56 Å", "structure": {"cell_A": [[6.707, 0.0, 0.0], [-1.813, 6.779, 0.0], [0.0, 0.0, 43.2]], "symbols": "O O O La V O O V La O O O O O O La V O O V La O O O O O O La V O O V La O O O O O O La V O O V La O O O O O O La V O O V La O O O Pt Pt Si Pt Pt Si Pt Pt Si Pt Pt Si Pt Pt Si Pt Pt Si Pt Pt Si Pt Pt Si Pt Pt Si Pt Pt Si Pt Pt Si Pt Pt Si", "substrate_atoms": 60, "positions_from_the_learned_potential_A": [[4.45, 5.15, 6.97], [0.22, 6.56, 7.54], [2.45, 2.8, 8.2], [2.39, 5.33, 8.11], [-0.91, 5.4, 8.0], [0.14, 4.06, 8.26], [4.66, 0.9, 8.61], [3.54, 2.06, 9.26], [0.22, 1.87, 9.36], [5.06, 6.03, 9.43], [4.63, 3.22, 9.83], [2.43, 5.22, 10.5], [2.47, 1.5, 10.49], [0.29, 3.5, 11.22], [-0.17, 0.8, 11.63], [4.69, 4.91, 11.61], [1.3, 4.76, 11.72], [0.19, 5.95, 12.16], [4.48, 2.6, 12.52], [5.57, 1.35, 12.93], [2.26, 1.51, 12.99], [2.26, 4.16, 13.0], [4.49, 0.11, 13.35], [4.87, 5.04, 14.11], [0.03, 1.73, 14.14], [0.4, 6.67, 14.9], [2.63, 2.62, 15.25], [2.64, 5.27, 15.26], [-0.68, 5.43, 15.32], [0.42, 4.18, 15.73], [4.68, 0.79, 16.15], [3.58, 2.04, 16.56], [0.19, 1.88, 16.62], [5.08, 6.01, 16.63], [4.66, 3.28, 16.98], [2.47, 5.12, 17.74], [2.42, 1.66, 17.77], [0.24, 3.5, 18.53], [-0.18, 0.77, 18.88], [4.7, 4.9, 18.89], [1.31, 4.74, 18.95], [0.22, 5.99, 19.27], [4.43, 2.56, 19.76], [5.55, 1.34, 20.16], [2.19, 1.52, 20.19], [2.22, 4.17, 20.3], [4.54, 0.05, 20.57], [4.87, 4.91, 21.39], [-0.01, 1.81, 21.36], [0.32, 6.61, 21.93], [2.4, 2.68, 22.68], [2.6, 5.29, 22.52], [-0.77, 5.5, 22.59], [0.39, 4.38, 23.23], [4.6, 0.95, 23.16], [3.46, 1.98, 23.83], [0.1, 2.03, 23.8], [4.82, 6.24, 23.69], [4.61, 3.48, 24.06], [2.15, 0.75, 24.46], [1.44, 1.5, 36.11], [-0.65, 3.15, 36.11], [1.62, 4.02, 36.23], [0.52, 4.86, 34.18], [2.64, 3.12, 34.17], [2.49, 0.59, 34.21], [1.36, 1.38, 32.18], [-0.78, 3.04, 32.16], [1.51, 3.91, 32.18], [0.39, 4.72, 30.2], [2.5, 2.96, 30.16], [2.35, 0.47, 30.12], [1.27, 1.25, 28.04], [5.84, 2.91, 28.22], [1.36, 3.84, 28.19], [0.15, 4.63, 26.27], [2.41, 3.11, 26.22], [2.26, 0.26, 26.06], [3.89, 4.89, 36.11], [1.79, 6.54, 36.11], [5.88, 0.63, 36.23], [4.78, 1.47, 34.18], [-1.62, 6.51, 34.17], [4.93, 3.98, 34.21], [3.81, 4.77, 32.18], [1.66, 6.43, 32.16], [5.77, 0.52, 32.18], [4.64, 1.29, 30.16], [4.97, 6.38, 30.16], [4.8, 3.82, 30.17], [3.72, 4.64, 28.21], [1.57, 6.3, 28.16], [5.73, 0.34, 28.12], [4.44, 1.4, 26.4], [4.64, 6.24, 26.07], [4.64, 3.8, 25.76]], "relaxed_positions_A": [[4.45, 5.15, 6.97], [0.22, 6.56, 7.54], [2.45, 2.8, 8.2], [2.39, 5.33, 8.11], [-0.91, 5.4, 8.0], [0.14, 4.06, 8.26], [4.66, 0.9, 8.61], [3.54, 2.06, 9.26], [0.22, 1.87, 9.36], [5.06, 6.03, 9.43], [4.63, 3.22, 9.83], [2.43, 5.22, 10.5], [2.47, 1.5, 10.49], [0.29, 3.5, 11.22], [-0.17, 0.8, 11.63], [4.69, 4.91, 11.61], [1.3, 4.76, 11.72], [0.19, 5.95, 12.16], [4.48, 2.6, 12.52], [5.57, 1.35, 12.93], [2.26, 1.51, 12.99], [2.26, 4.16, 13.0], [4.49, 0.11, 13.35], [4.87, 5.04, 14.11], [0.03, 1.73, 14.14], [0.4, 6.67, 14.9], [2.63, 2.62, 15.25], [2.64, 5.27, 15.26], [-0.68, 5.43, 15.32], [0.42, 4.18, 15.73], [4.68, 0.79, 16.15], [3.58, 2.04, 16.56], [0.19, 1.88, 16.62], [5.08, 6.01, 16.63], [4.66, 3.28, 16.98], [2.47, 5.12, 17.74], [2.42, 1.66, 17.77], [0.24, 3.5, 18.53], [-0.18, 0.77, 18.88], [4.7, 4.9, 18.89], [1.31, 4.74, 18.95], [0.22, 5.99, 19.27], [4.43, 2.56, 19.74], [5.55, 1.35, 20.17], [2.21, 1.53, 20.22], [2.22, 4.18, 20.3], [4.55, 0.06, 20.59], [4.86, 4.91, 21.37], [-0.01, 1.82, 21.36], [0.34, 6.6, 21.91], [2.4, 2.69, 22.68], [2.61, 5.3, 22.54], [-0.76, 5.5, 22.57], [0.37, 4.36, 23.19], [4.61, 0.96, 23.19], [3.45, 1.99, 23.83], [0.1, 2.02, 23.82], [4.84, 6.22, 23.67], [4.6, 3.46, 24.1], [2.22, 0.7, 24.44], [1.4, 1.43, 36.11], [-0.7, 3.08, 36.11], [1.57, 3.95, 36.22], [0.47, 4.79, 34.17], [2.6, 3.05, 34.16], [2.44, 0.52, 34.2], [1.31, 1.31, 32.17], [-0.83, 2.97, 32.16], [1.46, 3.84, 32.17], [0.37, 4.67, 30.19], [2.49, 2.93, 30.15], [2.34, 0.43, 30.12], [1.25, 1.22, 28.08], [5.84, 2.91, 28.22], [1.37, 3.81, 28.19], [0.2, 4.61, 26.26], [2.44, 3.03, 26.24], [2.26, 0.27, 26.07], [3.84, 4.82, 36.11], [1.75, 6.47, 36.11], [5.83, 0.56, 36.22], [4.73, 1.4, 34.17], [-1.66, 6.44, 34.16], [4.89, 3.91, 34.2], [3.76, 4.7, 32.17], [1.62, 6.36, 32.16], [5.72, 0.45, 32.17], [4.63, 1.25, 30.16], [4.97, 6.34, 30.18], [4.79, 3.79, 30.16], [3.72, 4.62, 28.2], [1.56, 6.28, 28.17], [5.72, 0.32, 28.16], [4.5, 1.36, 26.39], [4.73, 6.23, 26.12], [4.67, 3.77, 25.81]], "largest_force_eV_per_A": 0.049}, "notes_on_the_results": {"warnings": ["LaVO₄'s bare levels, and so the dipole, are those of its partly filled plane, and may be far from a real surface's. So may the line-up, where the crystals hardly bond."]}, "run_times": ["structure search with the learned potential PET-MAD and D3 (96 atoms): 234 s on 16 vCPUs (AMD EPYC).", "r²SCAN+rVV10 potentials and edges of a bulk crystal in our DFT code (24 atoms): 20 s on 16 vCPUs (AMD EPYC).", "HSE06 band edges of a bulk crystal in our DFT code (24 atoms): 9 s on 60 vCPUs (AMD EPYC).", "r²SCAN+rVV10 relaxation of a slab in our DFT code, 3 runs (36 to 96 atoms): 115 to 798 s each on 16 vCPUs (Intel Xeon).", "r²SCAN+rVV10 single point of a slab in our DFT code, 3 runs (36 to 96 atoms): 76 to 312 s each on 16 vCPUs (AMD EPYC, Intel Xeon)."]}